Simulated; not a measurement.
{"material": "Fm-3m Pd(100) on Fm-3m PrN(100)", "family": "metals on semiconductors and insulators", "design": {"substrate": "PrN", "film": "Pd", "fit": 1}, "method": "One abrupt interface between two stoichiometric slabs in vacuum, at 0 K, with the film strained to the substrate. Indices are on the axes of each space group's standard setting. Each crystal was relaxed beforehand in r²SCAN+rVV10 in VASP. The learned potential PET-MAD ranked its faces and endings, and with D3 chose the arrangement, and but for magnetic metals and some other magnets set the film's thinning and inner displacements and each slab's far face, which DFT holds as they are. r²SCAN+rVV10 in our DFT code (PAW, 480 eV, dipole correction) relaxed up to 6 Å on each side of the interface, and the same atoms of each slab alone, for up to three pairs of endings. The values are those of the pair with the highest work of separation less the cost of its two cuts, which is the potential's less what the bare slabs gain in DFT. Band edges are those of the unstrained bulk crystals in HSE06, plus any spin–orbit shift from r²SCAN in VASP, lined up by the atoms' potentials in each slab's middle, and followed to the interface along any field there.", "check_against_measurements": {"summary": "The barriers were compared with published measurements on 249 pairs, whatever face was measured and with a pair's two barriers related by its measured gap, and were 0.45 eV off for electrons and 0.53 for holes (root mean square), with the largest misses on wide gaps. Their differences between two substrates under one metal beat predicting none, though for electrons only narrowly without the gaps of over 5 eV, but those between two metals on one substrate didn't: they were 0.44 eV off against 0.38, though 70% of those measured at 0.2 eV or more had the right sign. The works were compared with those of 62 pairs, mostly from liquid drops on ceramics or glass and then raised by 28% (the median by which the solid metals' calculated surface energies exceed their liquids' measured surface tensions), and were 0.76 J/m² too high on average, most of all on nitrides, SiC and diamond, and their differences were worse than predicting none (1.04 against 0.54 J/m²). The dipole is unchecked. Where two metals' barriers were calculated to differ by 0.65 eV or more, the measured difference was typically a third of that, so a ranking of metals is the calculation's, and may not hold in real contacts. The 25 electron barriers that were calculated at 0.6 eV or less, with 1.5 eV or more for holes, were 0.5 eV too low on average. About a fifth of the library was added after this comparison: most of its magnets, ordered alloys and semimetals, every crystal of over 24 atoms, and those with Pr, Nd or a noble gas. Eleven electron barriers with those metals, seven of them Cr's, were then 0.77 eV off, or 0.43 without Cr on BN, which was 2.2 eV too low. Three more were stopped unfinished.", "properties": {"electron barrier": {"bar": "missed, with an error in a change of substrate of 0.63 eV, against a bar of 0.40 and 1.31 for predicting no change", "least_change_taken_as_resolved": "0.65 eV"}, "hole barrier": {"bar": "missed, with an error in a change of substrate of 0.80 eV, against a bar of 0.40 and 1.71 for predicting no change", "least_change_taken_as_resolved": "0.8 eV"}}, "failed": {"a barrier's change between two metals on one substrate": "an error of 0.44 eV, against a bar of 0.40 and 0.38 for predicting no change", "work of separation": "an error in a change of 1.04 J/m², against a bar of 0.45 and 0.54 for predicting no change"}}, "known_limit": "Against measurements of liquid metals on crystals with a gap, this method's works of separation did worse than predicting no change. They are those of ideal, clean faces, and can be many times the measured ones, above all on diamond, SiC and nitrides.", "warnings": ["The 4f electrons of Pr are held in the core, as for a trivalent atom, by pslibrary's PAW files with an added f projector that was set by agreement with VASP.", "In real PrN, 4f levels can lie inside this gap, which may then be narrower, and neither code has them.", "Nothing tests how far the two crystals would react in time, or whether this interface could be grown. Other faces, endings or oxygen contents can give very different values."], "caution": "Some of these results are doubtful; see the notes after them.", "substrate": {"formula": "PrN", "space_group": "Fm-3m", "lattice_lengths_A": [5.202, 5.202, 5.202], "face": "(100)", "cells_in_the_ending": 1, "outer_planes_before_relaxing": "PrN, PrN at 2.6 Å", "on_the_relaxed_bare_face": "each element's outermost atom lies at a depth of 0.0 Å for Pr and 0.1 Å for N", "hse06_gap_eV": 0.42, "r2scan_rvv10_gap_without_spin_orbit_coupling_eV": 0.06, "spin_orbit_coupling_included": true, "bare_ionisation_energy_eV": 3.54, "bare_electron_affinity_eV": 3.12}, "film": {"formula": "Pd", "space_group": "Fm-3m", "lattice_lengths_A": [3.897, 3.897, 3.897], "face": "(100)", "cells_in_the_ending": 1, "outer_planes_before_relaxing": "Pd, Pd at 1.9 Å", "note": "The lattice lengths are the unstrained crystal's, and the bare levels the strained film's.", "bare_work_function_eV": 5.18}, "fit": "9 cells of Pd(100) on 5 of PrN(100), with [01-1] along [01-3], in 67.7 Å² and 144 atoms; the film is strained by −0.5% and −0.5% in the plane and +0.9% along its normal", "values": {"electron_barrier_eV": -0.04, "hole_barrier_eV": 0.46, "work_of_separation_J_per_m2": 2.28, "shortest_distance_across_A": 2.16, "interface_dipole_eV": 2.1}, "standard_errors": {"electron_barrier_eV": 0.2, "hole_barrier_eV": 0.2, "interface_dipole_eV": 0.2}, "definitions": {"electron_barrier_eV": "The substrate's conduction edge less the Fermi level.", "hole_barrier_eV": "The Fermi level less the substrate's valence edge.", "work_of_separation_J_per_m2": "The energy to part the interface into two relaxed slabs, with the film still strained.", "shortest_distance_across_A": "The shortest distance between an atom of the substrate and one of the film.", "interface_dipole_eV": "How far joining raises the film's levels against the substrate's, from where a common vacuum level puts them.", "standard_errors": "Rough allowances for tied endings, a field in a slab, charge in r²SCAN's bands or a semimetal's gap on the k-mesh. They aren't statistical, and leave out the method's own error."}, "search": ["the learned potential PET-MAD, with D3's dispersion, relaxed 32 placings, and has a work of separation of 2.36 J/m² for this one", "PrN ends, before relaxing and in one cell of its face, in PrN, PrN at 2.6 Å", "the potential has no spin, and was given La in place of Pr"], "other_endings": [], "bonding": "shortest distance across 2.16 Å (Pd–N, the film's atom first); contacts within 1.17 times their covalent radii and 0.7 Å of both atoms' shortest: Pd–N 7.4 per nm² at 2.16–2.17 Å, Pd–Pr 5.9 per nm² at 2.77 Å", "structure": {"cell_A": [[3.679, 7.357, 0.0], [-7.357, 3.679, 0.0], [0.0, 0.0, 46.08]], "symbols": "Pr N Pr N Pr N Pr N Pr N Pr N Pr N Pr N Pr N Pr N Pr N Pr N Pr N Pr N Pr N Pr N Pr N Pr N Pr N Pr N Pr N Pr N Pr N Pr N Pr N Pr N Pr N Pr N Pr N Pr N Pr N Pr N Pr N Pr N Pr N Pr N Pr N Pr N Pr N Pr N Pr N Pr N Pr N Pr N Pr N Pd Pd Pd Pd Pd Pd Pd Pd Pd Pd Pd Pd Pd Pd Pd Pd Pd Pd Pd Pd Pd Pd Pd Pd Pd Pd Pd Pd Pd Pd Pd Pd Pd Pd Pd Pd Pd Pd Pd Pd Pd Pd Pd Pd Pd Pd Pd Pd Pd Pd Pd Pd Pd Pd", "substrate_atoms": 90, "positions_from_the_learned_potential_A": [[-3.68, 3.68, 6.53], [-1.84, 5.51, 6.63], [-1.84, 5.52, 9.09], [-3.68, 3.68, 9.0], [-0.0, 7.36, 11.72], [-1.84, 5.52, 11.72], [-1.84, 5.52, 14.32], [-3.68, 7.36, 14.32], [-3.68, 3.68, 16.93], [-1.84, 5.52, 16.93], [-1.84, 5.52, 19.53], [-0.0, 3.68, 19.53], [-3.68, 3.68, 22.13], [-1.84, 5.52, 22.13], [-1.85, 5.53, 24.75], [-3.69, 3.68, 24.73], [-3.66, 3.67, 27.37], [-1.8, 5.51, 27.18], [-3.68, 7.36, 6.53], [-1.84, 9.19, 6.63], [-1.84, 9.2, 9.09], [-3.68, 7.36, 9.0], [-3.68, 3.68, 11.72], [-1.84, 9.2, 11.72], [-1.84, 9.2, 14.32], [-3.68, 11.04, 14.32], [-3.68, 7.36, 16.93], [-1.84, 9.2, 16.93], [-1.84, 9.2, 19.53], [-0.0, 7.36, 19.53], [-3.68, 7.36, 22.13], [-1.84, 9.2, 22.13], [-1.84, 9.19, 24.79], [-3.67, 7.36, 24.73], [-3.7, 7.36, 27.38], [-1.84, 9.2, 27.27], [-7.36, 3.68, 6.53], [-5.52, 5.51, 6.63], [-5.52, 5.52, 9.09], [-0.0, 0.0, 9.0], [-3.68, 7.36, 11.72], [-5.52, 5.52, 11.72], [-5.52, 5.52, 14.32], [0.0, 3.68, 14.32], [0.0, 0.0, 16.93], [-5.52, 5.52, 16.93], [-5.52, 5.52, 19.53], [-3.68, 3.68, 19.53], [0.0, 0.0, 22.13], [-5.52, 5.52, 22.13], [-5.5, 5.5, 24.75], [-3.68, 11.03, 24.73], [-7.35, 3.7, 27.38], [-5.55, 5.52, 27.18], [0.0, 3.68, 6.53], [1.84, 5.51, 6.63], [1.84, 5.52, 9.09], [-0.0, 3.68, 9.0], [3.68, 7.36, 11.72], [1.84, 5.52, 11.72], [1.84, 5.52, 14.32], [0.0, 7.36, 14.32], [-0.0, 3.68, 16.93], [1.84, 5.52, 16.93], [1.84, 5.52, 19.53], [-3.68, 7.36, 19.53], [-0.0, 3.68, 22.13], [1.84, 5.52, 22.13], [1.86, 5.53, 24.75], [0.0, 3.68, 24.65], [0.0, 3.68, 27.17], [1.84, 5.48, 27.18], [0.0, 7.36, 6.53], [-1.84, 1.83, 6.63], [-1.84, 1.84, 9.09], [-0.0, 7.36, 9.0], [-0.0, 3.68, 11.72], [-1.84, 1.84, 11.72], [-1.84, 1.84, 14.32], [-3.68, 3.68, 14.32], [-0.0, 7.36, 16.93], [-1.84, 1.84, 16.93], [-1.84, 1.84, 19.53], [-0.0, 0.0, 19.53], [-0.0, 7.36, 22.13], [-1.84, 1.84, 22.13], [-1.85, 1.82, 24.75], [-0.0, 7.37, 24.73], [-0.01, 7.34, 27.38], [-1.83, 1.88, 27.18], [-2.45, 4.92, 39.55], [-4.29, 4.3, 37.62], [-2.45, 4.92, 35.67], [-4.27, 4.3, 33.72], [-2.35, 4.88, 31.81], [-4.08, 4.2, 29.98], [-1.23, 7.37, 39.55], [-3.07, 6.76, 37.62], [-1.23, 7.37, 35.67], [-3.09, 6.77, 33.72], [-1.31, 7.35, 31.77], [-3.27, 6.87, 29.98], [-3.68, 2.46, 39.55], [-1.84, 9.21, 37.62], [-3.68, 2.47, 35.67], [-1.84, 9.21, 33.74], [-3.66, 2.38, 31.77], [-1.84, 9.21, 29.47], [-0.0, 3.69, 39.55], [-1.84, 3.08, 37.62], [-0.0, 3.69, 35.67], [-1.81, 3.07, 33.72], [0.0, 3.69, 31.3], [-1.48, 2.28, 29.29], [1.22, 6.14, 39.55], [-0.62, 5.53, 37.62], [1.22, 6.14, 35.67], [-0.62, 5.5, 33.72], [1.19, 6.05, 31.81], [-1.41, 5.16, 29.29], [-1.23, 1.24, 39.55], [0.61, 7.98, 37.62], [-1.23, 1.24, 35.67], [0.6, 7.96, 33.72], [-1.19, 1.33, 31.81], [0.5, 7.78, 29.98], [-4.91, 6.14, 39.55], [0.61, 1.85, 37.62], [-4.91, 6.14, 35.67], [0.62, 1.88, 33.72], [-4.99, 6.18, 31.81], [-5.95, 5.88, 29.29], [-3.68, 8.6, 39.55], [1.84, 4.3, 37.62], [-3.68, 8.6, 35.67], [1.81, 4.31, 33.72], [-3.7, 8.68, 31.77], [1.48, 5.09, 29.29], [-6.13, 3.69, 39.55], [3.06, 6.76, 37.62], [-6.13, 3.69, 35.67], [3.07, 6.78, 33.72], [-6.04, 3.71, 31.77], [3.17, 6.97, 29.98]], "relaxed_positions_A": [[-3.68, 3.68, 6.53], [-1.84, 5.51, 6.63], [-1.84, 5.52, 9.09], [-3.68, 3.68, 9.0], [0.0, 7.36, 11.72], [-1.84, 5.52, 11.72], [-1.84, 5.52, 14.32], [-3.68, 7.36, 14.32], [-3.68, 3.68, 16.93], [-1.84, 5.52, 16.93], [-1.84, 5.52, 19.53], [0.0, 3.68, 19.53], [-3.68, 3.68, 22.13], [-1.84, 5.52, 22.13], [-1.85, 5.53, 24.71], [-3.69, 3.68, 24.73], [-3.65, 3.66, 27.32], [-1.81, 5.51, 27.17], [-3.68, 7.36, 6.53], [-1.84, 9.19, 6.63], [-1.84, 9.2, 9.09], [-3.68, 7.36, 9.0], [-3.68, 3.68, 11.72], [-1.84, 9.2, 11.72], [-1.84, 9.2, 14.32], [-3.68, 11.04, 14.32], [-3.68, 7.36, 16.93], [-1.84, 9.2, 16.93], [-1.84, 9.2, 19.53], [0.0, 7.36, 19.53], [-3.68, 7.36, 22.13], [-1.84, 9.2, 22.13], [-1.84, 9.2, 24.75], [-3.67, 7.36, 24.73], [-3.71, 7.37, 27.32], [-1.84, 9.2, 27.25], [-7.36, 3.68, 6.53], [-5.52, 5.51, 6.63], [-5.52, 5.52, 9.09], [-0.0, 0.0, 9.0], [-3.68, 7.36, 11.72], [-5.52, 5.52, 11.72], [-5.52, 5.52, 14.32], [0.0, 3.68, 14.32], [0.0, 0.0, 16.93], [-5.52, 5.52, 16.93], [-5.52, 5.52, 19.53], [-3.68, 3.68, 19.53], [0.0, 0.0, 22.13], [-5.52, 5.52, 22.13], [-5.5, 5.5, 24.71], [-3.68, 11.03, 24.73], [-7.34, 3.71, 27.32], [-5.55, 5.53, 27.17], [0.0, 3.68, 6.53], [1.84, 5.51, 6.63], [1.84, 5.52, 9.09], [-0.0, 3.68, 9.0], [3.68, 7.36, 11.72], [1.84, 5.52, 11.72], [1.84, 5.52, 14.32], [0.0, 7.36, 14.32], [0.0, 3.68, 16.93], [1.84, 5.52, 16.93], [1.84, 5.52, 19.53], [-3.68, 7.36, 19.53], [0.0, 3.68, 22.13], [1.84, 5.52, 22.13], [1.85, 5.53, 24.71], [0.0, 3.68, 24.66], [0.0, 3.68, 27.13], [1.83, 5.49, 27.17], [0.0, 7.36, 6.53], [-1.84, 1.83, 6.63], [-1.84, 1.84, 9.09], [-0.0, 7.36, 9.0], [0.0, 3.68, 11.72], [-1.84, 1.84, 11.72], [-1.84, 1.84, 14.32], [-3.68, 3.68, 14.32], [0.0, 7.36, 16.93], [-1.84, 1.84, 16.93], [-1.84, 1.84, 19.53], [0.0, 0.0, 19.53], [0.0, 7.36, 22.13], [-1.84, 1.84, 22.13], [-1.85, 1.83, 24.71], [0.0, 7.37, 24.73], [-0.02, 7.33, 27.32], [-1.83, 1.87, 27.17], [-2.45, 4.91, 39.57], [-4.29, 4.3, 37.63], [-2.45, 4.91, 35.69], [-4.27, 4.29, 33.72], [-2.34, 4.86, 31.82], [-4.08, 4.2, 30.01], [-1.23, 7.36, 39.57], [-3.07, 6.75, 37.63], [-1.23, 7.36, 35.69], [-3.09, 6.76, 33.72], [-1.32, 7.34, 31.76], [-3.28, 6.85, 30.01], [-3.68, 2.46, 39.57], [-1.84, 9.2, 37.63], [-3.68, 2.46, 35.69], [-1.84, 9.2, 33.75], [-3.65, 2.37, 31.76], [-1.84, 9.2, 29.42], [0.0, 3.68, 39.57], [-1.84, 3.07, 37.63], [0.0, 3.69, 35.69], [-1.81, 3.06, 33.74], [-0.0, 3.68, 31.22], [-1.49, 2.28, 29.27], [1.23, 6.14, 39.57], [-0.61, 5.52, 37.63], [1.23, 6.14, 35.69], [-0.62, 5.5, 33.74], [1.17, 6.03, 31.82], [-1.41, 5.17, 29.27], [-1.23, 1.23, 39.57], [0.61, 7.98, 37.63], [-1.23, 1.23, 35.69], [0.6, 7.96, 33.72], [-1.18, 1.34, 31.82], [0.52, 7.77, 30.01], [-4.9, 6.14, 39.57], [0.61, 1.85, 37.63], [-4.9, 6.14, 35.69], [0.63, 1.88, 33.74], [-5.01, 6.19, 31.82], [-5.95, 5.87, 29.27], [-3.68, 8.59, 39.57], [1.84, 4.3, 37.63], [-3.68, 8.59, 35.69], [1.81, 4.31, 33.74], [-3.71, 8.68, 31.76], [1.49, 5.09, 29.27], [-6.13, 3.68, 39.57], [3.07, 6.75, 37.63], [-6.13, 3.69, 35.69], [3.08, 6.77, 33.72], [-6.04, 3.71, 31.76], [3.16, 6.96, 30.01]], "largest_force_eV_per_A": 0.058}, "notes_on_the_results": {"warnings": ["r²SCAN all but closes PrN's gap, so its edges are less sure.", "The Fermi level has reached r²SCAN's own conduction band, whose carriers hold it back, so the barriers are less sure. The edges are read just behind the relaxed atoms.", "A negative barrier's size isn't reliable, since the edges were corrected after the charge had settled, and the k-mesh misses the band's extremum. It means that there is little or no barrier, and that the other is about the gap."]}, "run_times": ["structure search with the learned potential PET-MAD and D3 (144 atoms): 217 s on 16 vCPUs (AMD EPYC).", "r²SCAN+rVV10 potentials and edges of a bulk crystal in our DFT code (2 atoms): 4 s on 16 vCPUs (AMD EPYC).", "HSE06 band edges of a bulk crystal in our DFT code (2 atoms): 28 s on 16 vCPUs (AMD EPYC).", "r²SCAN+rVV10 relaxation of a slab in our DFT code, 3 runs (54 to 144 atoms): 90 to 705 s each on 16 vCPUs (Intel Xeon).", "r²SCAN+rVV10 single point of a slab in our DFT code, 3 runs (54 to 144 atoms): 159 to 577 s each on 16 vCPUs (Intel Xeon)."]}